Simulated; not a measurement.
{"property": "energy of slip along a plane", "host": "AlAs", "host_structure": "zinc-blende", "slip": "slip by 1/2[1 -1 0] on (1 1 1), in the shuffle set", "condition": "2×10²⁰ free holes per cm³", "series": ["The slip by 1/2[1 -1 0] on (1 1 1), in the shuffle set in zinc-blende AlAs, by free carriers"], "definition": "It's the generalised stacking-fault energy: the excess over the perfect crystal, for each unit of area, as the crystal above a plane slips on that below. Its highest value is the unstable fault energy, and isn't a dislocation's Peierls barrier. On the straight path the atoms and the cell relax only along the normal. Its second half mirrors its first. On the free path they also relax sideways, at right angles to the vector. No atom relaxes along the vector, and the plane keeps its smallest cell, so a lower route may exist. The carriers have a uniform background of opposite charge in place of dopants, in the neutral crystal's lattice. The smearing weakens their binding, and a deep level can draw only on the carriers of this short cell.", "method": "r²SCAN, with plane waves and PAW, in a leaning periodic cell of 14 atoms with no vacuum, and one slip plane in its 23 Å. The learned potential PET-MAD mapped 165 shifts, up to 1.4 Å to either side of the straight path, in the unstrained neutral crystal. Its lowest route gave the free path's starts. The plane waves faded out smoothly about a cutoff of 390 eV, with Gaussian smearing of 0.1 eV, and energies are taken to zero width. It was relaxed on 9×9×1 k-points, and its energy is on 20×20×2. The DFT code's search for lower electronic states ran on each final structure, and included magnetic ones. HSE06, PBEsol and LDA repeated the highest points as single points on r²SCAN's structures, at 300, 300 and 300 eV. The structures were scaled by 0.999 for PBEsol and 0.991 for LDA, which brings the pure host to that functional's own volume. HSE06 took the coarser mesh, and its energies add r²SCAN's change from that to the finer one. There is no spin–orbit coupling, and no vibration or temperature. Neighbours are listed out to 3.00 Å, or to 1.22 times the nearest one's distance if that is more.", "known_errors": "The energy of slip hasn't been checked against measurements. Cells half as long again moved six curves' tops by 0.3% on average. A search on a wider grid, with about four times the points, found no lower unbroken path for any of 20 curves drawn at random. The effect of strain or of carriers hasn't been checked against measurements.", "geometry_r2SCAN": {"vector_in_the_printed_cells_ang": [2.008, -3.478, 0.0], "its_length_ang": 4.016, "gap_between_the_atomic_planes_ang": 2.459}, "straight_path": {"highest_energy_mJ_per_m2": {"r2SCAN": 1243, "HSE06": 1222, "PBEsol": 1011, "LDA": 1049}, "agreement": "The methods agree on the sign. They span 232, or 21% of their mean size.", "its_share_of_the_vector": 0.5, "steepest_slope_r2SCAN_GPa": 10.43, "curve_r2SCAN": {"share_of_the_vector": [0.071, 0.143, 0.214, 0.286, 0.357, 0.429, 0.5], "energy_mJ_per_m2": [38.2, 152, 343, 603, 898, 1146, 1243], "restoring_stress_GPa": [2.64, 5.33, 7.95, 9.99, 10.09, 6.5, 0.0], "expansion_along_the_normal_ang": [0.0, -0.01, -0.02, -0.04, -0.04, -0.03, -0.03], "shortest_distance_across_the_plane_ang": ["Al–As 2.46", "Al–As 2.49", "Al–As 2.52", "Al–As 2.59", "Al–As 2.69", "Al–As 2.84", "Al–As 3.02"]}, "at_the_highest_point_r2SCAN": {"on_the_coarser_mesh_mJ_per_m2": 1250, "nearest_inequivalent_atoms": [{"element": "Al", "height_ang": -4.51, "neighbours_ang": "3 As at 2.456, 1 As at 2.475", "bader_charge_e": 2.09}, {"element": "As", "height_ang": -2.03, "neighbours_ang": "1 Al at 2.475, 3 Al at 2.490", "bader_charge_e": -2.02}, {"element": "Al", "height_ang": -1.13, "neighbours_ang": "3 As at 2.490, 2 As at 3.018", "bader_charge_e": 1.95}, {"element": "As", "height_ang": 1.13, "neighbours_ang": "3 Al at 2.492, 2 Al at 3.018", "bader_charge_e": -1.96}, {"element": "Al", "height_ang": 2.04, "neighbours_ang": "1 As at 2.455, 3 As at 2.492", "bader_charge_e": 2.06}, {"element": "As", "height_ang": 4.5, "neighbours_ang": "4 Al at 2.457", "bader_charge_e": -2.09}], "cell_ang": [[4.016, 0.0, 0.0], [2.008, 3.478, 0.0], [-1.004, -0.58, 22.924]], "atoms_ang": ["As 0.000 0.000 1.243", "Al 2.008 1.159 2.058", "As 2.008 1.159 4.520", "Al 4.016 2.318 5.332", "As 4.016 2.318 7.807", "Al 0.000 0.000 8.715", "As 3.012 1.739 10.968", "Al 5.019 2.898 11.882", "As 5.019 2.898 14.338", "Al 1.004 0.580 15.154", "As 1.004 0.580 17.612", "Al 3.012 1.739 18.431", "As 3.012 1.739 20.889", "Al 5.019 2.898 21.706"]}}, "free_path": {"highest_energy_mJ_per_m2": {"r2SCAN": 1134, "HSE06": 1112, "PBEsol": 900, "LDA": 933}, "agreement": "The methods agree on the sign. They span 234, or 23% of their mean size.", "its_share_of_the_vector": 0.5, "curve_r2SCAN": {"share_of_the_vector": [0.071, 0.143, 0.214, 0.286, 0.357, 0.429, 0.5, 0.571, 0.643, 0.714, 0.786, 0.857, 0.929], "energy_mJ_per_m2": [38.1, 151, 336, 579, 843, 1054, 1134, 1054, 843, 579, 336, 151, 38.1], "restoring_stress_GPa": [2.64, 5.22, 7.57, 9.13, 8.79, 5.4, 0.0, -5.4, -8.79, -9.13, -7.57, -5.22, -2.64], "expansion_along_the_normal_ang": [0.0, -0.01, -0.03, -0.06, -0.08, -0.1, -0.1, -0.1, -0.08, -0.06, -0.03, -0.01, 0.0], "move_to_the_side_ang": [-0.01, -0.04, -0.12, -0.21, -0.35, -0.45, -0.49, -0.45, -0.35, -0.21, -0.12, -0.04, -0.01], "shortest_distance_across_the_plane_ang": ["Al–As 2.46", "Al–As 2.49", "Al–As 2.52", "Al–As 2.58", "Al–As 2.68", "Al–As 2.81", "Al–As 2.99", "Al–As 2.81", "Al–As 2.68", "Al–As 2.58", "Al–As 2.52", "Al–As 2.49", "Al–As 2.46"]}, "at_the_highest_point_r2SCAN": {"on_the_coarser_mesh_mJ_per_m2": 1140, "nearest_inequivalent_atoms": [{"element": "Al", "height_ang": -4.45, "neighbours_ang": "3 As at 2.457, 1 As at 2.471", "bader_charge_e": 2.1}, {"element": "As", "height_ang": -1.99, "neighbours_ang": "1 Al at 2.440, 1 Al at 2.471, 2 Al at 2.508", "bader_charge_e": -2.03}, {"element": "Al", "height_ang": -1.09, "neighbours_ang": "1 As at 2.440, 2 As at 2.508, 2 As at 2.987", "bader_charge_e": 1.97}, {"element": "As", "height_ang": 1.09, "neighbours_ang": "1 Al at 2.464, 2 Al at 2.514, 2 Al at 2.987", "bader_charge_e": -1.97}, {"element": "Al", "height_ang": 2.02, "neighbours_ang": "1 As at 2.453, 1 As at 2.464, 2 As at 2.514", "bader_charge_e": 2.06}, {"element": "As", "height_ang": 4.47, "neighbours_ang": "1 Al at 2.453, 3 Al at 2.459", "bader_charge_e": -2.1}], "cell_ang": [[4.016, 0.0, 0.0], [2.008, 3.478, 0.0], [-1.43, -0.825, 22.848]], "atoms_ang": ["As 0.129 0.074 1.285", "Al 2.136 1.233 2.102", "As 2.154 1.244 4.563", "Al 4.164 2.404 5.378", "As 4.031 2.327 7.844", "Al -0.027 -0.015 8.739", "As 2.678 1.546 10.922", "Al 4.655 2.687 11.851", "As 4.715 2.722 14.303", "Al 0.698 0.403 15.121", "As 0.700 0.404 17.578", "Al 2.708 1.563 18.398", "As 2.711 1.565 20.855", "Al 4.718 2.724 21.674"]}}, "perfect_crystal_r2SCAN": {"space_group": "F-43m (216)", "unstrained_cell_to_which_the_indices_refer": {"a_ang": 5.679, "b_ang": 5.679, "c_ang": 5.679, "alpha": 90.0, "beta": 90.0, "gamma": 90.0}, "bulk_modulus_at_fixed_shape_and_sites_GPa": 76, "unstrained_gap_eV": 1.81, "atoms": [{"element": "As", "neighbours_ang": "4 Al at 2.459", "bader_charge_e": -2.1}, {"element": "Al", "neighbours_ang": "4 As at 2.459", "bader_charge_e": 2.11}]}, "run_times": ["r²SCAN relaxation of the perfect crystal, in the DFT code (2 atoms): 7 s on 8 vCPUs (AMD EPYC).", "a search of paths of slip on the learned potential PET-MAD (8 atoms): 29 s on 16 vCPUs (AMD EPYC).", "r²SCAN single points of the perfect crystal, in the DFT code (14 atoms): 125 s on 8 vCPUs (Intel Xeon).", "r²SCAN relaxations and single points along a slip, in the DFT code, 3 runs (14 atoms): 201 to 2,254 s each on 16 vCPUs (AMD EPYC 9755, Intel Xeon, Intel Xeon 6975P-C).", "HSE06 single points on r²SCAN's structures, in the DFT code (14 atoms): 280 s on 16 vCPUs (Intel Xeon).", "PBEsol search for the perfect crystal's volume, in the DFT code (2 atoms): 4 s on 8 vCPUs (AMD EPYC).", "PBEsol single points on r²SCAN's structures, in the DFT code (14 atoms): 111 s on 16 vCPUs (AMD EPYC).", "LDA search for the perfect crystal's volume, in the DFT code (2 atoms): 10 s on 8 vCPUs (Intel Xeon).", "LDA single points on r²SCAN's structures, in the DFT code (14 atoms): 99 s on 16 vCPUs (AMD EPYC 9755)."]}